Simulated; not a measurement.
{"property": "local vibrational modes of a defect", "host": "cubic BN", "formula": "BN", "defect": "a vacancy of N paired with an interstitial H", "symbol": "v_N–H_i", "charge": "+2", "space_group_of_the_host": "F-43m", "series": ["Local modes of an interstitial H paired with another defect, in cubic BN", "Local modes of v_N–H_i in cubic BN, by charge", "Local modes of v_N–H_i(+2) across hosts"], "method": "Every value is calculated by DFT, and not measured, in the plane-wave PAW program VASP 6.6.1, and is in the meta-GGA r²SCAN unless it's under another method's name. The cell has 216 sites, on the lattice of r²SCAN in our DFT code, with one mean-value k-point, a cutoff of 500 eV and the PAW files B_GW, H_GW and N_GW_new. Its charge has a uniform background, and its forces no correction for that. Each run began with a rough one in PBEsol, from neutral atoms, whose mismatch in charge can set off a BRMIX warning there. The form and spin that it starts from were the lowest at this charge in HSE06, in a search of many sites, shapes and spins in our DFT code, on an earlier build, in which this charge is stable for some Fermi levels. That leaves out states whose carrier spreads into the host's bands. Such a search misses a lower form in about 4% of cases. r²SCAN relaxed that start, and moved the light atom (H#1) by ±0.02 Å along three axes. The other force constants began as the perfect supercell's in r²SCAN, with guessed springs for new bonds. Those that a local mode needs were then calculated, by further moves along it, until at least 95% of it lay along calculated moves. That analysis is by our own code. To compare methods, r²SCAN, the screened hybrid HSE06 and the GGAs PBEsol and RPBE were each set to relax the defect in a cell of 96 sites with one k-point, and to move it there along the highest of those modes, up to three (only the highest of a degenerate set), allowing for a small change in their shape. All keep that one lattice. Each method's own would change its values. There is no dispersion term, spin–orbit coupling, temperature or zero-point expansion of the lattice.", "lab_check": "For modes of H, r²SCAN passed a check against 43 measured lines, mostly stretches, in Si, Ge, III–V and II–VI compounds and oxides. Taking the anharmonic fundamental where one is given, it was 3.3% off on average and 12% at worst, and its changes between defects in one host were 15% off, with the right sign in all 61 that were over 3%. Ten of those stretches have only a harmonic value, which was 5% too high on average. With the same anharmonic shifts, HSE06 was about 4% off (mostly too high), PBEsol 6% (mostly too low) and RPBE 3%. Over both H and heavier atoms, 45 isotope shifts were 4.6% off. Most of the measured lines were read in abstracts, reviews and tables, and no mode in a gap of the host's bands was among them.", "known_error": "Most defects' modes in such crystals differ by under 3% between this cell and a smaller one. But among those for which the smaller was given up, as here, they differed by up to 15%, and no cell larger than this one was tried. Harder PAW files at 950 eV changed 115 defects' modes by 0.5% on average and 7% at most. Moving every atom changed three defects' by at most 0.2%. A mode near a band's edge can count as local in one cell and not in another, and one can be missed if it's weakly localised, above all in a gap, or if it lies mostly on a displaced neighbour. Under 1,000 cm⁻¹ HSE06's values, which come from its forces, are now and then rough. ", "definitions": "A local mode here lies outside the perfect crystal's phonon bands (over 1% above their top, or in a gap and 2.5% clear of them), and has at least 30% of its kinetic energy on the light atoms and their neighbours. The defect's other atoms may have modes of their own, which are given apart, and only where they were calculated and lie over 2% above the bands. The point group is that of the atoms within about 3 Å of the defect, to 0.05 Å. Modes that it makes degenerate are given as one, at their mean, since the cell's shape and its k-points can split them, and can lower the point group too. Wavenumbers are harmonic unless they're called anharmonic, and are for each element's commonest isotope. Whether a mode shows in infrared absorption or Raman scattering isn't calculated. A light atom's force constants and own wavenumbers are with every other atom held, along its three principal axes, and aren't lines of a spectrum. Its quartiles are those of the wavenumbers among which its kinetic energy along that axis is shared once all atoms move. Inside the host's bands these are rough, since they rest mostly on the perfect crystal's force constants, and are no sharp lines. A small v is a vacancy.", "notes": ["In the search the H simply filled the vacancy's site, so this is substitutional H.", "A smaller cell, of 96 sites, was tried first and given up. A light atom's bond came out 0.6% off the search's.", "PBEsol has no values, as by our test it relaxed to another structure, or put the unpaired electrons elsewhere.", "RPBE has no value for a mode that may mix strongly with others in that method, or that it found unstable."], "structure_in_r²SCAN": {"shape": "One H lies on a 4-fold site of N, with 1 B at 1.45 Å.", "point_group": "C3v", "atoms_Å": {"H#1": "0.000 0.000 0.000", "B#2": "0.842 -0.837 0.837", "B#3": "-1.174 -0.930 -1.180", "B#4": "0.938 1.183 -1.183", "B#5": "-1.174 1.180 0.930"}, "largest_force_left_eV/Å": 0.006}, "electrons_in_r²SCAN": {"net_spin_μB": 0, "least_gap_within_one_spin_at_the_k_point_eV": 4.12, "energies_of_other_net_spins_above_it_unrelaxed_with_96_sites_and_one_k_point_eV": {"2 μB": 4.47}}, "top_of_the_host's_phonon_bands_in_r²SCAN": "1312 cm⁻¹, from the force constants of a perfect cell of 216 sites. Those lack the long-range field of the longest longitudinal optical waves, which may lie higher, or in a gap. Without that field a gap among the optical bands can also close, and a mode in it then isn't listed.", "local_modes": [{"r²SCAN_wavenumber_cm⁻¹": 1331, "degeneracy": 1, "lies": "1% above the host's phonon bands, but so near them that the longest longitudinal optical waves, which the cell lacks, may reach it", "shares_of_its_kinetic_energy": {"H#1": 0.34, "B#3": 0.07, "B#4": 0.07, "B#5": 0.07}, "moves_for_a_longest_of_1": {"H#1": "-0.56 0.58 -0.59", "B#3": "0.03 -0.13 0.03", "B#4": "0.12 -0.03 0.03", "B#5": "0.03 -0.03 0.13"}, "changes_of_bonds_with_those_moves": {"H#1–B#2": 1.0}, "direction_of_H#1's_move": "1° from a ⟨111⟩ direction", "isotopes_in_r²SCAN": [{"change": "D in place of H at H#1", "no_value": "It then mixes with other modes, or no longer counts as local."}], "by_method_with_96_sites_and_one_k_point_cm⁻¹": {"r²SCAN": 1361, "HSE06": 1380}, "methods'_range_as_%_of_their_mean": 1.4}], "light_atoms_in_r²SCAN": [{"atom": "H#1", "neighbours_Å": {"B#2": 1.453}, "principal_axes": [{"axis": "-0.55 0.59 -0.59", "force_constant_eV/Å²": 5.15, "own_wavenumber_cm⁻¹": 1179, "quartiles_cm⁻¹": [1150, 1280, 1330]}, {"axis": "0.84 0.40 -0.38", "force_constant_eV/Å²": 3.86, "own_wavenumber_cm⁻¹": 1020, "quartiles_cm⁻¹": [870, 1080, 1180]}, {"axis": "-0.01 0.70 0.71", "force_constant_eV/Å²": 3.78, "own_wavenumber_cm⁻¹": 1010, "quartiles_cm⁻¹": [870, 1060, 1170]}], "harmonic_zero_point_energy_saved_by_D_meV": 56}], "bonds_by_method_with_96_sites_and_one_k_point_Å": {"H#1–B#2": {"r²SCAN": 1.445, "HSE06": 1.447, "RPBE": 1.469}}, "host_crystal": {"primitive_cell_Å": ["1.8049 -1.8049 0.0000", "-1.8049 0.0000 -1.8049", "1.8049 1.8049 0.0000"], "supercell_matrices": {"216 sites": [[-3, 0, 3], [-3, 0, -3], [-3, -6, -3]], "96 sites": [[2, -2, 0], [4, 3, 3], [-2, 1, 3]]}}, "run_times": ["r²SCAN relaxation, force constants and local modes, in VASP, in the small cell (96 atoms): 784 s on 16 vCPUs (Intel Xeon).", "r²SCAN relaxation, force constants and local modes, in VASP, in the main cell (216 atoms): 4,519 s on 16 vCPUs (AMD EPYC).", "r²SCAN relaxation and displacements, in VASP, in the small cell (96 atoms): 669 s on 16 vCPUs (Intel Xeon).", "HSE06 relaxation and displacements, in VASP, in the small cell (96 atoms): 738 s on 16 vCPUs (Intel Xeon).", "PBEsol relaxation and displacements, in VASP, in the small cell (96 atoms): 209 s on 16 vCPUs (AMD EPYC).", "RPBE relaxation and displacements, in VASP, in the small cell (96 atoms): 202 s on 16 vCPUs (AMD EPYC).", "r²SCAN single point at another spin, in VASP, in the small cell (96 atoms): 154 s on 16 vCPUs (Intel Xeon)."]}